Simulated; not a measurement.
{"material": "P-3m1 ZrS₂(0001) on Fm-3m CaF₂(111)", "family": "junctions of semiconductors and insulators", "design": {"substrate": "CaF2", "film": "ZrS2", "fit": 1}, "method": "One abrupt interface between two stoichiometric slabs in vacuum, at 0 K, with the film strained to the substrate. Indices are on the axes of each space group's standard setting. Each crystal was relaxed beforehand in r²SCAN+rVV10 in VASP. The learned potential PET-MAD ranked its faces and endings, and with D3 chose the arrangement, and but for magnetic metals and some other magnets set the film's thinning and inner displacements and each slab's far face, which DFT holds as they are. r²SCAN+rVV10 in our DFT code (PAW, 480 eV, dipole correction) relaxed up to 6 Å on each side of the interface, and the same atoms of each slab alone, for up to three pairs of endings. The values are those of the pair with the highest work of separation less the cost of its two cuts, which is the potential's less what the bare slabs gain in DFT. Band edges are those of the unstrained bulk crystals in HSE06, plus any spin–orbit shift from r²SCAN in VASP, lined up by the atoms' potentials in each slab's middle, and followed to the interface along any field there.", "check_against_measurements": {"summary": "The valence offsets were compared with published measurements on 103 pairs, whatever face was measured, and the conduction offsets on 40, many of them derived from measured gaps. They were 0.91 and 0.93 eV off (root mean square). Half of the valence offsets were within 0.38 eV, but 19 missed by over 1 eV, and the worst by 3.9 eV. Sorted afterwards, those with a face that is said to be made neutral by a partly filled plane, or with a warning of a field, did no better than predicting no change, and those with a gap of over 6 eV were about 1.2 eV off. The work and the dipole are unchecked. About a fifth of the library was added after this comparison: most of its magnets, ordered alloys and semimetals, every crystal of over 24 atoms, and those with Pr, Nd or a noble gas.", "properties": {"valence offset": {"bar": "missed, with a mean error in a change of 0.92 eV, against a bar of 0.35 and 1.76 for predicting no change", "least_change_taken_as_resolved": "0.95 eV"}, "conduction offset": {"bar": "missed, with a mean error in a change of 0.70 eV, against a bar of 0.35 and 1.42 for predicting no change", "least_change_taken_as_resolved": "0.95 eV"}}}, "known_limit": "Our DFT code often warns that a k-mesh, which is shifted off Γ, lacks the crystal's symmetry. For 107 bulk crystals with that warning, the HSE06 gaps were within 0.1 eV of VASP's. Its effect on the slabs is untested.", "warnings": ["Nothing tests how far the two crystals would react in time, or whether this interface could be grown. Other faces, endings or oxygen contents can give very different values."], "substrate": {"formula": "CaF2", "space_group": "Fm-3m", "lattice_lengths_A": [5.427, 5.427, 5.427], "face": "(111)", "cells_in_the_ending": 1, "outer_planes_before_relaxing": "F, Ca at 0.8 Å, F at 1.6 Å", "on_the_relaxed_bare_face": "each element's outermost atom lies at a depth of 0.0 Å for F and 0.8 Å for Ca", "hse06_gap_eV": 9.49, "r2scan_rvv10_gap_without_spin_orbit_coupling_eV": 7.94, "spin_orbit_coupling_included": false, "bare_ionisation_energy_eV": 9.65, "bare_electron_affinity_eV": 0.16}, "film": {"formula": "ZrS2", "space_group": "P-3m1", "lattice_lengths_A": [3.678, 3.678, 5.856], "face": "(0001)", "cells_in_the_ending": 1, "outer_planes_before_relaxing": "S, Zr at 1.4 Å, S at 2.9 Å", "on_the_relaxed_bare_face": "each element's outermost atom lies at a depth of 0.0 Å for S and 1.4 Å for Zr", "note": "The lattice lengths are the unstrained crystal's, and the bare levels the strained film's.", "hse06_gap_eV": 1.67, "r2scan_rvv10_gap_without_spin_orbit_coupling_eV": 1.17, "spin_orbit_coupling_included": true, "bare_ionisation_energy_eV": 6.99, "bare_electron_affinity_eV": 5.32}, "fit": "1 cell of ZrS₂(0001) on 1 of CaF₂(111), with [1-210] along [10-1], in 12.8 Å² and 30 atoms; the film is strained by +4.3% and +4.3% in the plane and −2.4% along its normal", "values": {"valence_offset_eV": 2.52, "conduction_offset_eV": -5.3, "work_of_separation_J_per_m2": 0.3, "shortest_distance_across_A": 3.28, "interface_dipole_eV": -0.14, "alignment": "straddling (type I), with the lower conduction edge in ZrS₂ and the higher valence edge in ZrS₂"}, "standard_errors": {}, "definitions": {"valence_offset_eV": "The film's valence edge less the substrate's.", "conduction_offset_eV": "The film's conduction edge less the substrate's.", "work_of_separation_J_per_m2": "The energy to part the interface into two relaxed slabs, with the film still strained.", "shortest_distance_across_A": "The shortest distance between an atom of the substrate and one of the film.", "interface_dipole_eV": "How far joining raises the film's levels against the substrate's, from where a common vacuum level puts them."}, "search": ["the learned potential PET-MAD, with D3's dispersion, relaxed 32 placings, and has a work of separation of 0.37 J/m² for this one", "CaF₂ ends, before relaxing and in one cell of its face, in F, Ca at 0.8 Å, F at 1.6 Å", "ZrS₂ ends, before relaxing and in one cell of its face, in S, Zr at 1.4 Å, S at 2.9 Å"], "other_endings": [], "bonding": "shortest distance across 3.28 Å (S–Ca, the film's atom first); contacts within 1.17 times their covalent radii and 0.7 Å of both atoms' shortest: S–Ca 7.8 per nm² at 3.28 Å", "structure": {"cell_A": [[3.837, 0.0, 0.0], [-1.919, 3.323, 0.0], [0.0, 0.0, 53.76]], "symbols": "F Ca F F Ca F F Ca F F Ca F F Ca F F Ca F S Zr S S Zr S S Zr S S Zr S", "substrate_atoms": 18, "positions_from_the_learned_potential_A": [[0.0, 0.0, 7.11], [1.92, 1.11, 7.92], [0.0, 2.22, 8.71], [1.92, 1.11, 10.25], [-0.0, 2.21, 11.04], [1.92, 3.32, 11.83], [0.0, 2.22, 13.4], [0.0, 0.0, 14.18], [1.92, 1.11, 14.96], [0.0, 0.0, 16.53], [1.92, 1.11, 17.31], [0.0, 2.22, 18.1], [1.92, 1.11, 19.66], [-0.0, 2.21, 20.46], [1.92, 3.32, 21.24], [-0.0, 2.21, 22.79], [1.91, 3.32, 23.58], [1.91, 1.1, 24.37], [1.89, 1.12, 46.65], [-0.03, 2.22, 45.29], [3.81, 0.01, 43.92], [1.88, 1.12, 40.97], [-0.04, 2.23, 39.6], [3.8, 0.01, 38.23], [1.88, 1.12, 35.26], [-0.04, 2.23, 33.89], [3.8, 0.01, 32.51], [1.9, 1.12, 29.55], [-0.02, 2.22, 28.19], [3.82, 0.01, 26.83]], "relaxed_positions_A": [[0.0, 0.0, 7.11], [1.92, 1.11, 7.92], [0.0, 2.22, 8.71], [1.92, 1.11, 10.25], [-0.0, 2.21, 11.04], [1.92, 3.32, 11.83], [0.0, 2.22, 13.4], [0.0, 0.0, 14.18], [1.92, 1.11, 14.96], [0.0, 0.0, 16.53], [1.92, 1.11, 17.31], [0.0, 2.22, 18.1], [1.92, 1.11, 19.66], [-0.0, 2.21, 20.44], [1.92, 3.32, 21.23], [-0.0, 2.21, 22.77], [1.91, 3.32, 23.55], [1.91, 1.11, 24.35], [1.9, 1.12, 46.68], [-0.02, 2.22, 45.31], [3.81, 0.01, 43.95], [1.89, 1.12, 41.0], [-0.03, 2.23, 39.63], [3.81, 0.01, 38.26], [1.89, 1.12, 35.28], [-0.03, 2.23, 33.91], [3.81, 0.01, 32.54], [1.9, 1.12, 29.56], [-0.02, 2.22, 28.19], [3.82, 0.01, 26.83]], "largest_force_eV_per_A": 0.073}, "notes_on_the_results": {"warnings": ["In the slab of ZrS₂, the elements' potentials have shifted from the bulk's by amounts that differ by 0.40 eV, and their mean places its edges."]}, "run_times": ["structure search with the learned potential PET-MAD and D3 (30 atoms): 51 s on 16 vCPUs (AMD EPYC).", "r²SCAN+rVV10 potentials and edges of a bulk crystal in our DFT code, 2 runs (3 atoms): 9 to 11 s each on 16 vCPUs (Intel Xeon).", "HSE06 band edges of a bulk crystal in our DFT code, 2 runs (3 atoms): 5 to 8 s each on 16 vCPUs (AMD EPYC, Intel Xeon).", "r²SCAN+rVV10 relaxation of a slab in our DFT code, 3 runs (12 to 30 atoms): 25 to 115 s each on 16 vCPUs (Intel Xeon).", "r²SCAN+rVV10 single point of a slab in our DFT code, 3 runs (12 to 30 atoms): 14 to 81 s each on 16 vCPUs (Intel Xeon)."]}